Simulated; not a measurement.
{"material": "amorphous Si₄₉Mg₄₃Ti₈ oxynitride with 23% N", "family": "silicate, aluminate and oxynitride glasses", "design": {"Al": 0, "Mg": 43, "Sr": 0, "La": 0, "Y": 0, "Sc": 0, "Ta": 0, "Ti": 8, "nitrogen": 23}, "nominal_atomic_percent": {"Si": 20.35, "Mg": 17.86, "Ti": 3.32, "O": 45.02, "N": 13.45}, "method": "One small cell of this glass, which a learned potential quenched from the melt. r²SCAN in the DFT code relaxed the atoms without spin, in a cell whose volume the potential had set, and HSE06 was run on the result. A gap lies between a cell's highest filled and lowest empty levels at Γ, so tail and defect states count. The formation energy is from the elements' crystals and O₂ and N₂ molecules, with no correction. The quench is many orders of magnitude faster than any real melt's, and the glass has no hydrogen or pores, so a deposited film may be denser or lighter. This composition may crystallise, unmix or lose nitrogen when it is really melted.", "check_against_measurements": "None of these values has been checked against measurements.", "atoms_in_the_cell": {"Mg": 14, "N": 10, "O": 35, "Si": 16, "Ti": 2}, "shows_crystalline_order": false, "formation_energy_ev_per_atom": -2.514, "r2scan_gap_ev": 2.404, "hse06_gap_ev": 3.614, "relaxation": {"converged": true, "steps": 5, "energy_change_ev": -0.098, "largest_force_left_ev_per_angstrom": 0.063}, "structure_from_the_learned_potential": {"cubic_cell_side_angstrom": 9.795, "positions_angstrom": {"Mg": [[5.802, 2.829, 0.945], [0.111, 1.588, 9.058], [6.186, 3.792, 3.888], [8.429, 3.31, 6.307], [2.681, 6.426, 9.346], [8.51, 8.116, 3.21], [2.989, 4.059, 2.0], [2.732, 0.632, 7.304], [5.351, 8.175, 8.42], [0.932, 9.367, 1.871], [5.978, 7.714, 1.594], [1.045, 3.654, 4.332], [6.274, 0.5, 6.017], [0.387, 4.535, 9.376]], "N": [[4.961, 1.351, 2.231], [8.479, 7.245, 5.079], [2.844, 4.646, 5.624], [9.081, 7.751, 7.907], [7.111, 9.335, 2.134], [9.375, 9.643, 0.281], [3.277, 2.573, 7.574], [9.358, 5.162, 3.069], [8.642, 5.739, 0.347], [7.001, 1.298, 9.681]], "O": [[2.773, 0.063, 2.339], [8.79, 3.054, 8.326], [1.66, 5.392, 1.049], [4.583, 8.686, 0.66], [6.896, 2.111, 6.946], [1.447, 2.843, 9.655], [1.966, 7.182, 6.049], [9.561, 2.336, 5.032], [2.672, 0.247, 5.156], [0.524, 7.574, 2.434], [7.05, 6.013, 7.969], [2.09, 5.594, 3.44], [5.156, 4.514, 6.808], [0.226, 5.037, 5.726], [4.133, 6.997, 4.518], [7.042, 3.944, 2.034], [1.596, 5.379, 8.023], [1.668, 8.054, 9.466], [4.677, 6.173, 8.91], [7.098, 8.096, 9.667], [6.275, 3.751, 8.984], [7.27, 1.49, 4.025], [5.266, 9.722, 4.355], [7.585, 4.545, 5.039], [8.49, 0.001, 5.778], [3.936, 3.509, 0.427], [4.517, 2.534, 5.105], [0.919, 0.251, 7.847], [3.993, 8.872, 7.142], [3.375, 1.029, 9.674], [4.478, 4.674, 3.312], [9.576, 0.162, 3.372], [2.375, 2.649, 3.291], [7.161, 6.541, 2.496], [6.674, 8.57, 6.916]], "Si": [[1.647, 5.628, 6.446], [0.42, 8.778, 8.777], [3.944, 3.481, 6.352], [3.523, 5.527, 4.273], [6.195, 0.524, 3.128], [7.982, 5.276, 1.879], [8.061, 6.838, 8.989], [7.689, 9.681, 0.541], [3.016, 2.606, 9.232], [5.703, 5.114, 8.208], [8.2, 8.239, 6.412], [8.857, 0.996, 4.506], [7.23, 2.448, 8.491], [8.737, 5.647, 4.719], [0.901, 6.036, 2.364], [3.95, 0.271, 1.217]], "Ti": [[3.5, 1.338, 3.828], [3.337, 8.341, 5.549]]}}, "structure_relaxed_by_dft": {"cubic_cell_side_angstrom": 9.795, "positions_angstrom": {"Mg": [[5.8, 2.854, 0.945], [0.133, 1.575, 9.005], [6.169, 3.774, 3.903], [8.439, 3.297, 6.304], [2.648, 6.41, 9.331], [8.525, 8.11, 3.196], [2.991, 4.08, 2.0], [2.741, 0.619, 7.287], [5.376, 8.152, 8.43], [0.943, 9.364, 1.858], [5.99, 7.733, 1.606], [1.022, 3.654, 4.325], [6.341, 0.516, 5.996], [0.358, 4.502, 9.366]], "N": [[4.969, 1.383, 2.248], [8.458, 7.241, 5.073], [2.829, 4.639, 5.626], [9.082, 7.753, 7.903], [7.132, 9.357, 2.14], [9.38, 9.652, 0.256], [3.3, 2.558, 7.574], [9.339, 5.163, 3.075], [8.625, 5.712, 0.342], [6.972, 1.307, 9.675]], "O": [[2.797, 0.085, 2.327], [8.787, 3.058, 8.326], [1.638, 5.376, 1.053], [4.602, 8.702, 0.663], [6.893, 2.135, 6.942], [1.456, 2.831, 9.647], [1.918, 7.17, 6.066], [9.597, 2.309, 5.069], [2.715, 0.229, 5.146], [0.523, 7.572, 2.404], [7.029, 6.049, 7.964], [2.084, 5.6, 3.433], [5.145, 4.533, 6.81], [0.207, 5.024, 5.724], [4.125, 6.993, 4.557], [7.025, 3.955, 2.052], [1.563, 5.348, 8.02], [1.67, 8.04, 9.461], [4.66, 6.167, 8.915], [7.107, 8.089, 9.68], [6.285, 3.774, 8.985], [7.296, 1.513, 4.036], [5.312, 9.729, 4.362], [7.581, 4.53, 5.045], [8.479, 0.0, 5.788], [3.935, 3.53, 0.424], [4.53, 2.558, 5.093], [0.94, 0.226, 7.831], [3.955, 8.801, 7.159], [3.388, 1.036, 9.674], [4.469, 4.688, 3.306], [9.59, 0.152, 3.377], [2.384, 2.659, 3.308], [7.168, 6.558, 2.495], [6.662, 8.586, 6.921]], "Si": [[1.619, 5.611, 6.449], [0.426, 8.772, 8.77], [3.948, 3.485, 6.355], [3.504, 5.528, 4.275], [6.217, 0.549, 3.134], [7.963, 5.287, 1.88], [8.07, 6.836, 8.992], [7.696, 9.701, 0.538], [3.026, 2.611, 9.238], [5.704, 5.128, 8.207], [8.187, 8.227, 6.416], [8.879, 0.977, 4.516], [7.221, 2.457, 8.489], [8.713, 5.646, 4.723], [0.883, 6.038, 2.362], [3.979, 0.293, 1.214]], "Ti": [[3.501, 1.343, 3.815], [3.307, 8.304, 5.579]]}}, "run_times": ["a learned potential's quench at 7 K/ps in LAMMPS, 4 melts to a run, 4 runs (400 to 402 atoms): 3,833 to 3,956 s each on 4 vCPUs (AMD EPYC).", "a learned potential's quench of 6 small cells in LAMMPS (77 atoms): 234 s on 4 vCPUs (AMD EPYC).", "r²SCAN relaxation, 6 runs (77 to 82 atoms): 15 to 92 s each on 16 vCPUs (AMD EPYC, Intel Xeon).", "r²SCAN single point, 6 runs (77 to 82 atoms): 7 to 18 s each on 16 vCPUs (Intel Xeon).", "HSE06 single point, 6 runs (77 to 82 atoms): 21 to 30 s each on 16 vCPUs (Intel Xeon)."]}